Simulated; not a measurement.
{"formula": "La6MnSn2S14", "space_group": "P3", "property": "Bader charges", "method": {"name": "r²SCAN, with Bader's analysis of the density", "program": "our DFT code", "known_error": "In our tests on over 100 crystals, our DFT code's and VASP's mean charges of an element differed by 0.01 e in the median, and by about 0.3 e at most, in perchlorates, where our DFT code's match a calculation with all the electrons."}, "notes": ["Sites are numbered by element in the order of the structure's list, and are given only where an element's atoms differ by 0.05 e or more.", "A Bader charge is not an oxidation state: in a salt it's usually smaller, and in an alloy it also counts how the atoms share the space.", "Our own script averages the atoms' charges, and gives any maximum of the density on a bond between two like atoms of a non-metal or metalloid to those atoms.", "The values leave out spin–orbit coupling.", "The remaining notes are on the crystal's structure and ground state.", "r²SCAN can choose the wrong magnetic order, or give one to a crystal that really has none."], "caution": "The crystal's structure or ground state is in some doubt; see the notes after the results.", "structure": {"cell": {"a": 10.364, "c": 6.049}, "sites": [["La", "3d", 0.1338, 0.3559, 0], ["La", "3d", 0.3574, 0.2248, 0.4959], ["Mn", "1a", 0, 0, 0.7218], ["Sn", "1b", "1/3", "2/3", 0.578], ["Sn", "1c", "2/3", "1/3", 0.0705], ["S", "1b", "1/3", "2/3", 0.189], ["S", "1c", "2/3", "1/3", 0.6822], ["S", "3d", 0.092, 0.2451, 0.484], ["S", "3d", 0.092, 0.5755, 0.7424], ["S", "3d", 0.2444, 0.1501, 0.9539], ["S", "3d", 0.5145, 0.0924, 0.2362]], "relaxed_in": "r²SCAN", "starting_structure": "a guess, made by putting other elements into another crystal's structure, and relaxing or resizing it with learned potentials"}, "values": {"mean_charges_e": {"La": 1.96, "Mn": 1.23, "Sn": 1.6, "S": -1.15}, "charges_of_unlike_sites_e": {"S1": -1.09, "S2": -1.08, "S3": -1.27, "S4": -1.06, "S5": -1.26, "S6": -1.07}, "mean_basin_volumes_Å3": {"La": 20.9, "Mn": 11.7, "Sn": 16.7, "S": 28.0}}, "ground_state": {"method": "r²SCAN", "program": "our DFT code", "energy_above_hull_meV_per_atom": 0, "magnetic_order": "ferromagnetic", "kind_of_order_is_decided_in_this_method": false}, "notes_on_the_results": {"notes": ["The remaining notes are on the crystal's structure and ground state.", "The magnetic order is undecided, since the lowest states are too close to rank with confidence.", "The gap depends on the order: in r²SCAN and on the same k-points, another state, with opposed spins and no net moment, has a gap that is 0.14 eV wider.", "Without a U, the gap in r²SCAN of a compound with moments on an open d shell can be several times too narrow."]}, "run_times": {"this_property": ["Our DFT code, r²SCAN single point with Bader charges (23 atoms, 72 k-points, spin-polarised): 51 s on 16 vCPUs (AMD EPYC)."]}}